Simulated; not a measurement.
{"title": "Diffusion of Ag through TaB₂, as an interstitial", "series": ["Ag in conducting borides, oxides and phosphides, between the sites", "Guests in TaB₂, between the sites"], "method": "Plane-wave PAW DFT in our DFT code, in a neutral periodic cell of the ideal crystal, of fixed size, at 0 K, with no zero-point energy or spin–orbit coupling. The learned potentials PET-MAD-S 1.6 and PET-OMat-S 1.0 proposed starting structures, and give none of the values. r²SCAN relaxed them with quicker settings: a 2×2×2 k-mesh, a smearing of 0.2 eV, coarser grids, larger cores for a host's late metals, and plane waves that fade out around 390 eV. r²SCAN's energies are single points at those structures, on a 6×6×5 mesh (interpolated from a coarser one) with that cutoff at 450 eV and a search for lower electronic and magnetic states, and are extrapolated from a smearing of 0.1 eV to none. PBEsol, RPBE and optB86b-vdW gave single points on the coarse mesh, with spin only where r²SCAN has moments and with those structures stretched to each one's own lattice, and take r²SCAN's correction for the mesh. HSE06 did likewise at r²SCAN's lattice, for r²SCAN's lowest form and highest saddle alone, though a hybrid on so coarse a mesh is unreliable in a conductor. Tantalum has 13 valence electrons.", "search": "As the barrier was high, each potential led a search of its own. In the one that is kept, the potential found 23 forms and tried 174 paths between them. Over both, r²SCAN made 79 relaxations, screened the saddles that could matter by single points, and made 63 climbing-image elastic bands, from bent starts. No saddle's vibrations were calculated. The search lets the guest push out a host atom that stays near, but adds no other defect to the ideal crystal. This is diffusion through the perfect lattice, while in a real film grain boundaries are often much faster.", "definitions": "The migration barrier is the highest saddle of the lowest path found on which the guest can travel without end, over the defect's lowest form. The highest saddle over the guest's own element is the solution energy plus the barrier. The guest comes from face-centred cubic Ag. A relaxation volume is by how much the defect would swell the crystal at a fixed shape (which the bulk modulus also assumes), and directions are on the conventional cell's three axes.", "known_errors": "Interstitials' barriers in compounds haven't been checked against measurements. In tests, a final mesh 1.6 times as dense moved 9 barriers by 0.01 eV on average (0.4% of their size, and 0.03 eV at most), and 21 vacancies' formation energies by 0.03 eV on average (1.4% of their size, and 0.13 eV at most). Cells of twice the size moved 14 barriers by 0.09 eV on average (3.0% of their size, and 0.39 eV at most), and 12 vacancies' formation energies by 0.07 eV on average (2.3% of their size, and 0.29 eV at most). VASP in our DFT code's place moved 7 barriers by 0.01 eV on average (0.3% of their size, and 0.02 eV at most), and 4 vacancies' formation energies by 0.01 eV on average (0.3% of their size, and 0.02 eV at most). The search can miss a lower path or form. Of 53 routes that a test searched again, twice as hard and with other potentials, 4 ended with a saddle or a resting form over 0.1 eV lower, and 2 with one that much higher, by up to 23% of the barrier. ", "host": {"name": "TaB₂", "structure": "AlB₂ type", "space_group": "P6/mmm (191)", "r²SCAN lattice constants, Å": [3.09, 3.09, 3.304], "r²SCAN bulk modulus, GPa": 315, "supercell": "192 sites, at least 12.36 Å from their images", "formation energy, eV per atom": {"r²SCAN": -0.68, "PBEsol": -0.71, "RPBE": -0.63, "optB86b-vdW": -0.66}, "r²SCAN mean Bader charges, e": {"Ta": 1.52, "B": -0.76}}, "values": {"migration barrier, eV": {"r²SCAN": 3.54, "PBEsol": 3.78, "RPBE": 3.32, "optB86b-vdW": 3.47, "HSE06": 3.61}, "solution energy, eV": {"r²SCAN": 9.54, "PBEsol": 9.44, "RPBE": 9.17, "optB86b-vdW": 9.22}, "highest saddle over the guest's own element, eV": {"r²SCAN": 13.08, "PBEsol": 13.22, "RPBE": 12.5, "optB86b-vdW": 12.69}, "directions": "That barrier is for travel within the (0 0 1) plane or any equivalent.", "migration barrier in all three dimensions (an upper bound), eV": {"r²SCAN": 4.53, "PBEsol": 4.38, "RPBE": 4.39, "optB86b-vdW": 4.34}, "with the guest never resting on a host atom's site": {"lowest such form over the lowest of all, eV": {"r²SCAN": 4.38, "PBEsol": 4.27, "RPBE": 4.24, "optB86b-vdW": 4.19}, "migration barrier from that form, eV": {"r²SCAN": 0.15, "PBEsol": 0.13, "RPBE": 0.14, "optB86b-vdW": 0.12}}, "agreement": "r²SCAN, PBEsol, RPBE and optB86b-vdW put the migration barrier from 3.32 to 3.78 eV, a spread of 13% of r²SCAN's value."}, "rates": {"about": "Each is log₁₀ of a rate in s⁻¹, as ν exp(−E/kT) with that functional's energy. ν is 21 THz, the frequency in a sine-shaped well of the limiting hop's r²SCAN height, length and mass. That leaves out the entropy and the number of equivalent hops, which can add two or more decades, and an error of 0.1 eV is 0.75 decades at 400 °C.", "one interstitial's passages over the highest saddle": {"100 °C": {"r²SCAN": -34.5, "PBEsol": -37.7, "RPBE": -31.6, "optB86b-vdW": -33.6}, "400 °C": {"r²SCAN": -13.2, "PBEsol": -14.9, "RPBE": -11.6, "optB86b-vdW": -12.7}, "800 °C": {"r²SCAN": -3.3, "PBEsol": -4.4, "RPBE": -2.3, "optB86b-vdW": -3.0}}}, "the lowest form, in r²SCAN": {"form": "The guest is on a site of B, 0.0 Å from its centre. Empty or shared site: B (1.8 Å from the guest). An atom of B (2.1 Å from the guest) lies off the sites, 1.56 Å from an atom of B. An atom of B (2.1 Å from the guest) lies off the sites, 1.56 Å from an atom of B.", "guest's nearest atoms' distances, Å": {"B": [2.03, 2.03, 2.11, 2.12], "Ta": [2.61, 2.61]}, "guest's moment, μB": 0.0, "relaxation volume, Å³": 26.4, "atoms around the guest (x y z from it, Å)": "B -1.76 -1.02 0.00; B 1.76 -1.02 0.00; B 0.00 1.97 0.78; B 0.00 1.97 -0.78; Ta 0.00 -1.89 1.79; Ta 0.00 -1.89 -1.79; Ta -1.65 0.92 -1.88; Ta -1.65 0.93 1.88; Ta 1.65 0.93 1.88; Ta 1.65 0.92 -1.88; B -1.42 2.65 0.00; B 1.42 2.65 0.00; B 3.11 0.00 0.00; B -3.11 0.00 0.00; B -1.57 -2.70 0.00; B 1.57 -2.70 0.00; B 0.00 0.00 3.33; B 0.00 0.00 -3.34"}, "the highest saddle, in r²SCAN": {"on a hop in which": "an atom of B moves 1.86 Å", "guest's nearest atoms' distances, Å": {"B": [2.16, 2.21, 2.21, 2.43, 2.78], "Ta": [2.57, 2.58, 2.66, 2.66]}, "guest's moment, μB": 0.0, "relaxation volume, Å³": 32.2, "atoms around the guest (x y z from it, Å)": "B 1.99 -0.82 -0.03; B 0.30 2.04 -0.80; B 0.32 2.05 0.75; B -2.34 0.19 0.66; Ta 0.41 -1.77 1.81; Ta 0.39 -1.77 -1.84; Ta -1.29 1.12 -2.04; Ta -1.19 1.16 2.08; B -1.15 -2.53 -0.03; Ta 1.98 1.04 1.83; Ta 1.95 1.03 -1.87; B -1.08 2.76 -0.03; B -2.87 0.22 -0.76; B 1.92 -2.55 -0.02; B -2.65 1.81 -0.01; B 1.74 2.75 -0.03; B 0.40 0.14 3.37; B 0.36 0.14 -3.38; B 3.42 0.15 -0.03; B 0.37 -3.42 -0.02"}, "path": {"about": "Energies here are r²SCAN's with the quicker settings, over form A, which is the lowest with the final ones. These hops can be repeated without end, and each round advances the guest by 1.55 Å along [1 1 0] on average.", "forms": {"A": {"energy, eV": 0.0, "form": "The guest is on a site of B, 0.0 Å from its centre. Empty or shared site: B (1.8 Å from the guest). An atom of B (2.1 Å from the guest) lies off the sites, 1.56 Å from an atom of B. An atom of B (2.1 Å from the guest) lies off the sites, 1.56 Å from an atom of B."}, "B": {"energy, eV": 0.48, "form": "The guest is on a site of B, 0.07 Å from its centre. An atom of B (2.1 Å from the guest) lies off the sites, 1.64 Å from an atom of B."}, "C": {"energy, eV": 0.66, "form": "The guest is on a site of B, 0.07 Å from its centre. An atom of B (2.2 Å from the guest) lies off the sites, 1.57 Å from an atom of B."}, "D": {"energy, eV": 3.3, "form": "The guest is on a site of B, 0.46 Å from its centre. Empty or shared sites: B (1.3 Å from the guest), B (2.0 Å from the guest), B (2.7 Å from the guest). An atom of B (2.2 Å from the guest) lies off the sites, 1.55 Å from an atom of B. An atom of B (2.2 Å from the guest) lies off the sites, 1.55 Å from an atom of B. An atom of B (2.8 Å from the guest) lies off the sites, 1.53 Å from an atom of B. An atom of B (2.8 Å from the guest) lies off the sites, 1.53 Å from an atom of B."}}, "hops": [{"from": "A", "to": "B", "in which": "an atom of B moves 0.78 Å and an atom of B moves 0.71 Å", "top, eV": 0.69}, {"from": "B", "to": "C", "in which": "an atom of B moves 1.65 Å", "top, eV": 1.05}, {"from": "C", "to": "B", "in which": "an atom of B moves 1.65 Å", "top, eV": 1.05}, {"from": "B", "to": "A", "in which": "an atom of B moves 0.78 Å and an atom of B moves 0.71 Å", "top, eV": 0.69}, {"from": "A", "to": "D", "in which": "an atom of B moves 1.86 Å", "top, eV": 3.46}, {"from": "D", "to": "A", "in which": "an atom of B moves 1.93 Å and the guest moves 1.32 Å", "top, eV": 3.46}]}, "notes_on_the_results": {"doubts": ["In r²SCAN this ideal crystal would gain by forming vacancies at any chemical potentials, so a real one probably differs from it, and nothing is given for an equilibrium."]}, "run_times": ["r²SCAN relaxation of the perfect supercell, in our DFT code (192 atoms): 106 s on 16 vCPUs (AMD EPYC).", "r²SCAN single points at the full cutoff, on the fine mesh with a search for lower electronic states, and on the coarse mesh, in our DFT code (192 atoms): 583 s on 16 vCPUs (AMD EPYC).", "single points in PBEsol, RPBE, optB86b-vdW, in our DFT code (192 atoms): 155 s on 8 vCPUs (AMD EPYC).", "relaxations of a reference crystal or molecule in each functional, in our DFT code, 8 runs (1 to 36 atoms): 5 to 37 s each on 8 vCPUs (AMD EPYC, Intel Xeon).", "a search for forms and paths with the learned potential PET-OMat-S 1.0, which only proposes structures (193 atoms): 2,445 s on 8 vCPUs (AMD EPYC).", "a stretch of the search for the lowest path, which is many r²SCAN relaxations and elastic bands, in our DFT code, 2 runs (193 atoms): 948 to 1,368 s each on one H100.", "a search for forms and paths with the learned potential PET-MAD-S 1.6, which only proposes structures (193 atoms): 8,256 s on 8 vCPUs (AMD EPYC).", "r²SCAN single points at the full cutoff, on the fine mesh with a search for lower electronic states, and on the coarse mesh, in our DFT code, 6 runs (193 atoms): 37 to 44 s each on one H100.", "single points in PBEsol, RPBE, optB86b-vdW, in our DFT code (193 atoms): 40 s on one H100.", "single points in HSE06, in our DFT code (193 atoms): 63 s on one H100."]}